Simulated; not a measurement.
{"formula": "RhPt2Al4", "space_group": "R-3m", "property": "plasma frequency and Fermi velocity", "method": {"name": "r²SCAN", "program": "The DFT code and BoltzTraP2 26.3.1", "known_error": "In our tests on 28 metals, its plasma frequencies missed the measured ones by 13% in the median and were mostly too high, most of all in the magnets Fe and FeSn, at 1.7 and 2.6 times the measured."}, "notes": ["BoltzTraP2 interpolated the bands from 213 irreducible k-points. The sums over the Fermi surface are at 300 K, without spin–orbit coupling. The plasma frequency is Drude's, unscreened. All electrons are taken to have one mean free path λ, which isn't calculated. Correlations that make electrons heavier are left out."], "values": {"plasma_frequency_eV": 4.85, "rms_fermi_velocity_1e5_m_per_s": 10.5, "resistivity_times_mean_free_path_1e-16_ohm_m2": 22.2, "lowest_plasma_frequency_eV": 3.55, "highest_plasma_frequency_eV": 5.38, "resistivity_times_mean_free_path_along_best_axis_1e-16_ohm_m2": 17.9, "resistivity_times_mean_free_path_along_worst_axis_1e-16_ohm_m2": 42.6}, "structure": {"cell": {"a": 4.22, "c": 20.546}, "sites": [["Rh", "3a", 0, 0, 0], ["Pt", "6c", 0, 0, 0.2509], ["Al", "6c", 0, 0, 0.1285], ["Al", "6c", 0, 0, 0.3791]], "relaxed_in": "r²SCAN", "starting_structure": "a guess, made by putting other elements into another crystal's structure, and relaxing or resizing it with learned potentials"}, "ground_state": {"method": "r²SCAN", "program": "dft", "energy_above_hull_meV_per_atom": 0, "magnetic_order": "none"}, "notes_on_the_results": {"notes": ["The plasma frequency is 5.38 eV in the ab plane and 3.55 along c, with a root mean square of 4.85. On their own k-mesh, these sums have 0.12 states per eV and atom at the Fermi level.", "The resistivity times λ is 17.9 × 10⁻¹⁶ Ω m² in the ab plane and 42.6 along c, with a harmonic mean of 22.2."]}, "run_times": {"this_property": ["r²SCAN single point with band energies, 2 runs (7 atoms, 500 k-points): 13 s (bands at 98 k-points) and 15 s (bands at 213 k-points) on 4 vCPUs (AMD EPYC).", "r²SCAN single point with band energies (7 atoms, 500 k-points, bands at 320 k-points): 12 s on 16 vCPUs (AMD EPYC).", "BoltzTraP2, band interpolation and Boltzmann transport, 2 runs (7 atoms, 4 bands): 9 s (213 irreducible k-points) and 10 s (98 irreducible k-points) on 4 vCPUs (Intel Xeon).", "Together these used 6.3 vCPU-minutes."]}}